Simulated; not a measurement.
{"formula": "NaBi6O4(AsO4)4", "space_group": "P-1", "property": "magnetic ground state among collinear orders", "method": {"name": "r²SCAN", "program": "dft", "known_error": "On oxides and halides that come out as metals without a U in our tests, it told rightly whether a magnet has a net moment or is an antiferromagnet in 25 of 44, and gave moments to 32 of 38 that have no magnetic order. Its competing phases and elements may have used any of our builds. Put on one zero, their energies agreed within 0.13 meV per atom in nine of ten, but about one magnetic run in fifty ended in another state."}, "notes": ["The moments are spins alone, and a site's is that within a sphere whose radius is about 0.4 of its atom's shortest bond.", "A label such as O1 counts that element's sites, in the structure's order.", "The values with spin–orbit coupling rest on a further run, with no atom moved and the spins started along c. All the others leave it out.", "Without a U, r²SCAN can turn an insulating oxide or halide with moments into a metal.", "r²SCAN can give a metal moments that are too large, or that the real one lacks, and can choose the wrong order."], "caution": "Some of these results are doubtful; see the notes after them.", "structure": {"cell": {"a": 6.965, "b": 7.744, "c": 9.499, "alpha": 106.08, "beta": 94.19, "gamma": 112.89}, "sites": [["Na", "1a", 0, 0, 0], ["Bi", "2i", 0.1914, 0.7088, 0.6725], ["Bi", "2i", 0.3468, 0.137, 0.5192], ["Bi", "2i", 0.4252, 0.784, 0.0666], ["As", "2i", 0.0484, 0.2631, 0.7662], ["As", "2i", 0.3364, 0.3873, 0.2539], ["O", "2i", 0.0638, 0.8143, 0.4186], ["O", "2i", 0.1048, 0.224, 0.2768], ["O", "2i", 0.1231, 0.8373, 0.1328], ["O", "2i", 0.1491, 0.5156, 0.8334], ["O", "2i", 0.2474, 0.1871, 0.76], ["O", "2i", 0.3459, 0.3124, 0.0717], ["O", "2i", 0.3457, 0.903, 0.8902], ["O", "2i", 0.3458, 0.6187, 0.3113], ["O", "2i", 0.4437, 0.9619, 0.6252], ["O", "2i", 0.4598, 0.6098, 0.6338]], "relaxed_in": "r²SCAN", "starting_structure": "a guess, made by putting other elements into another crystal's structure, and relaxing or resizing it with learned potentials"}, "values": {"magnetic_order": "ferromagnetic", "kind_of_order_is_decided_in_this_method": false, "net_moment_μB_per_formula_unit": 0.99, "magnetisation_T": 0.026, "site_moments_μB": {"O1": 0.04, "O2": 0.05, "O4": 0.04, "O5": 0.04, "O8": 0.04, "O9": 0.07, "O10": 0.03}, "spin_polarisation_at_fermi_level_percent": -63, "whole_band_gap_of_the_insulating_spin_eV": 4.0, "with_spin_orbit": {"net_spin_moment_μB_per_formula_unit": 0.98}, "without_it_on_the_same_k_points": {"net_spin_moment_μB_per_formula_unit": 0.99}, "list_of_orders": [{"order": "parallel spins", "energy_meV_per_magnetic_atom": 0}, {"order": "no moments", "energy_meV_per_magnetic_atom": 1.5}]}, "ground_state": {"method": "r²SCAN", "program": "dft", "energy_above_hull_meV_per_atom": 12}, "notes_on_the_results": {"notes": ["By their coarse meshes of k-points, the list's energies can be several meV off.", "The polarisation is averaged over about 0.1 eV, and is negative since it favours the minority spin.", "The magnetic order is undecided, since the lowest states are too close to rank with confidence. One of them has no moments, and the values are for another.", "No state is clearly lower than this one, of those found from 12 collinear starts. The list's distances and energies, per magnetic atom, are from rougher runs with fewer k-points, on the structure relaxed from parallel spins. With the full k-points, and relaxed only where that promised a gain, the best other state lies 1.5 meV per magnetic atom higher. One rougher run, whose opposed spins are slight within the atomic spheres, ended 0.7 meV per magnetic atom above parallel spins, and isn't counted among the other states. The atoms that count as magnetic here are 3/5 of the O.", "The ground state's Fermi level lies less than 0.1 eV below a gap of about 3.8 eV, with 1 hole between them for every 31 atoms. A functional without exact exchange, or a high symmetry, can spread out a carrier that the real crystal traps. It is a half-metal, with its gap in the majority spin. The polarisation's average reaches an edge of that gap, so the polarisation isn't a half-metal's 100% in the other spin, and the crystal may only be near one."]}}